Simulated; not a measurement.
{"formula": "AgMgP2O7", "space_group": "C2", "property": "Bader charges", "method": {"name": "r²SCAN, with Bader's analysis of the density", "program": "our DFT code", "known_error": "In our tests on over 100 crystals, our DFT code's and VASP's mean charges of an element differed by 0.01 e in the median, and by about 0.3 e at most, in perchlorates, where our DFT code's match a calculation with all the electrons."}, "notes": ["Sites are numbered by element in the order of the structure's list, and are given only where an element's atoms differ by 0.05 e or more.", "A Bader charge is not an oxidation state: in a salt it's usually smaller, and in an alloy it also counts how the atoms share the space.", "Our own script averages the atoms' charges, and gives any maximum of the density on a bond between two like atoms of a non-metal or metalloid to those atoms.", "The remaining notes are on the crystal's structure and ground state.", "r²SCAN can choose the wrong magnetic order, or give one to a crystal that really has none."], "caution": "The crystal's structure or ground state is in some doubt; see the notes after the results.", "structure": {"cell": {"a": 6.718, "b": 8.455, "c": 4.556, "beta": 104.14}, "sites": [["Ag", "2a", 0, 0, 0], ["Mg", "2a", 0, 0.6193, 0], ["P", "4c", 0.2033, 0.2958, 0.4123], ["O", "2b", 0, 0.2341, 0.5], ["O", "4c", 0.1323, 0.8003, 0.2883], ["O", "4c", 0.1698, 0.4532, 0.2589], ["O", "4c", 0.2457, 0.1609, 0.2095]], "relaxed_in": "r²SCAN", "starting_structure": "a guess, made by putting other elements into another crystal's structure, and relaxing or resizing it with learned potentials"}, "values": {"mean_charges_e": {"Ag": 1.13, "Mg": 1.79, "P": 3.89, "O": -1.53}, "charges_of_unlike_sites_e": {"O1": -1.62, "O2": -1.49, "O3": -1.59, "O4": -1.46}, "mean_basin_volumes_Å3": {"Ag": 15.7, "Mg": 4.7, "P": 2.8, "O": 14.2}}, "ground_state": {"method": "r²SCAN", "program": "our DFT code", "energy_above_hull_meV_per_atom": 1, "magnetic_order": "antiferromagnetic"}, "notes_on_the_results": {"notes": ["The remaining notes are on the crystal's structure and ground state.", "Without a U, the gap in r²SCAN of a compound with moments on an open d shell can be several times too narrow."]}, "run_times": {"this_property": ["Our DFT code, r²SCAN single point with Bader charges (22 atoms, 180 k-points, spin-polarised): 34 s on 16 vCPUs (AMD EPYC)."]}}